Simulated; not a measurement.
{"series": "Adsorption of the hydrides of Si, P, S and Cl on bare bixbyite Y₂O₃(111), beyond DFT", "what_changes": "the element", "about": "These values are gathered from the members' own records, and the series may have further members that aren't given here. A pair of members is compared in the methods that have both. The methods disagree on it if two put it in opposite orders, each by more than any stated margin, and it's otherwise too close to tell if one is within that margin. Signs are counted likewise. A percentage is null where the mean size is within the margin. Agreement between methods doesn't show that they're right.", "quantities": [{"quantity": "adsorption energy, in eV", "methods_and_checks": ["Plane-wave PAW DFT, with one adsorbate in a periodic slab's cell. A learned potential proposed the poses, r²SCAN+rVV10 relaxed the best, and the other functionals took its lowest structure, which they relaxed again on metals and left as it was elsewhere, so another form may be lower in them. Each value is for the lowest structure found in which the adsorbate stays whole, counted from the clean slab and the free adsorbate, and is negative for binding. A member that reacted in every start, or in effect in its lowest structure, is missing. Reactions weren't searched for and no barrier was calculated, so a member with no remark on a lower product may be only metastable too. Members can also differ in their cell, as each one's coverage shows, and unlike surfaces in their slab's thickness and in how fully they're ended. The methods beyond DFT are single points on r²SCAN+rVV10's structures. The RPA takes the whole slab and PBEsol's orbitals, and rSE adds renormalised single excitations. A CCSD(T)-corrected value is RPA+rSE's on the slab, or failing that r²SCAN+rVV10's, plus CCSD(T)'s difference from it on a capped cluster."], "members": [{"member": "SiH4", "note": "0.5 per nm²; Si bonded to the surface's O at 1.80 Å; in r²SCAN+rVV10 its class is unchecked against measurements; in RPA+rSE its class is unchecked against measurements", "RPA+rSE": -0.69, "RPA": -0.6, "r²SCAN+rVV10": -0.82, "rev-vdW-DF2": -0.61, "RPBE-D3": -0.49, "HSE06-D3": -0.98, "ωB97M-V": -0.81}, {"member": "H2S", "note": "0.5 per nm²; hydrogen-bonded; the search also met a lower product of a reaction, at -2.72 eV in r²SCAN+rVV10; in r²SCAN+rVV10 its class is unchecked against measurements; in RPA+rSE its class is unchecked against measurements", "RPA+rSE": -0.35, "RPA": -0.28, "r²SCAN+rVV10": -0.42, "rev-vdW-DF2": -0.35, "RPBE-D3": -0.39, "HSE06-D3": -0.5, "ωB97M-V": -0.36}, {"member": "HCl", "note": "0.5 per nm²; Cl bonded to the surface's Y at 3.26 Å; the search also met a lower product of a reaction, at -3.52 eV in r²SCAN+rVV10; in r²SCAN+rVV10 its class is unchecked against measurements; in RPA+rSE its class is unchecked against measurements", "RPA+rSE": -0.44, "RPA": -0.32, "r²SCAN+rVV10": -0.44, "rev-vdW-DF2": -0.37, "RPBE-D3": -0.3, "HSE06-D3": -0.44, "ωB97M-V": -0.44}], "agreement": {"margin": 0.05, "all methods": {"on_each_member's_sign": {"agree": 3, "disagree": 0}, "on_each_pair's_order": {"agree": 2, "disagree": 1}}, "RPA against RPA+rSE": {"on_each_member's_sign": {"agree": 3, "disagree": 0}, "on_each_pair's_order": {"agree": 2, "disagree": 0, "too_close_to_tell": 1}, "mean_difference": 0.0933, "mean_absolute_difference_as_percent_of_the_mean_size": 18.9, "mean_absolute_difference_in_changes_between_members_as_percent_of_their_mean_size": 14.7}, "r²SCAN+rVV10 against RPA+rSE": {"on_each_member's_sign": {"agree": 3, "disagree": 0}, "on_each_pair's_order": {"agree": 2, "disagree": 0, "too_close_to_tell": 1}, "mean_difference": -0.0667, "mean_absolute_difference_as_percent_of_the_mean_size": 13.5, "mean_absolute_difference_in_changes_between_members_as_percent_of_their_mean_size": 38.2}, "rev-vdW-DF2 against RPA+rSE": {"on_each_member's_sign": {"agree": 3, "disagree": 0}, "on_each_pair's_order": {"agree": 2, "disagree": 0, "too_close_to_tell": 1}, "mean_difference": 0.05, "mean_absolute_difference_as_percent_of_the_mean_size": 10.1, "mean_absolute_difference_in_changes_between_members_as_percent_of_their_mean_size": 23.5}, "RPBE-D3 against RPA+rSE": {"on_each_member's_sign": {"agree": 3, "disagree": 0}, "on_each_pair's_order": {"agree": 2, "disagree": 1}, "mean_difference": 0.1, "mean_absolute_difference_as_percent_of_the_mean_size": 25.7, "mean_absolute_difference_in_changes_between_members_as_percent_of_their_mean_size": 70.6}, "HSE06-D3 against RPA+rSE": {"on_each_member's_sign": {"agree": 3, "disagree": 0}, "on_each_pair's_order": {"agree": 2, "disagree": 1}, "mean_difference": -0.147, "mean_absolute_difference_as_percent_of_the_mean_size": 29.7, "mean_absolute_difference_in_changes_between_members_as_percent_of_their_mean_size": 85.3}, "ωB97M-V against RPA+rSE": {"on_each_member's_sign": {"agree": 3, "disagree": 0}, "on_each_pair's_order": {"agree": 3, "disagree": 0}, "mean_difference": -0.0433, "mean_absolute_difference_as_percent_of_the_mean_size": 8.8, "mean_absolute_difference_in_changes_between_members_as_percent_of_their_mean_size": 35.3}}}]}